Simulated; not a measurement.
{"formula": "AcO(OH)", "space_group": "P2_1", "property": "orbital make-up of the electronic states", "method": {"name": "r²SCAN, with Löwdin's projections of the states", "program": "our DFT code", "known_error": "In our tests on 61 crystals, our DFT code and VASP agreed within 0.05 eV on a centre and 1 point on a share nine times in ten, but another choice of orbitals often changes a share by 10 to 60% of itself, and typically moves a centre by 0.1 eV, or by 0.3 for an early metal's d and 0.7 for a metal's p."}, "notes": ["Our DFT code projects the states on free atoms' orbitals, made orthogonal by Löwdin's method, and our own script averages over energy, so counts and shares are approximate.", "A shell's centre is the mean energy of the middle 80% of its filled states, over all its element's atoms, and its marks are the means around their 10% and 90% points. Its count includes its share of the bonds, so a formally empty shell has one too.", "What a shell has below the lowest energy that is counted, as in the 2s bands of N, O and F, is left out, so its count can be short.", "Energies are from the valence-band top, and states are counted down to −12 eV. A shell may have gaps between its marks, so its centre is a mean and needn't be a level. Weight in a distant band can pull a mark far out, and the centre too.", "The shares of the highest filled and the lowest empty state are means over any states that are degenerate with them. Those within 0.3 eV can differ, since a flatter band nearby can outweigh that state.", "The d shell of Ac is wide enough to take in part of the neighbours' states, so its weight in the filled states can be too high.", "The f shell of Ac is empty in the free atom, so its count is mixed in from other states, and its weight in the filled states depends much on the projection.", "r²SCAN puts the empty f levels of Ac too low, so their share of the lowest empty states can be too high.", "The values leave out spin–orbit coupling.", "The remaining notes are on the crystal's structure and ground state.", "The gap in r²SCAN is typically 20 to 30% too narrow, by our tests."], "caution": "Some of these results are doubtful; see the notes after them.", "values": {"filled_shells": {"Ac 6d": {"electrons_per_atom": 1.1, "centre_eV": -1.72, "lower_mark_eV": -4.7, "upper_mark_eV": -0.7}, "Ac 5f": {"electrons_per_atom": 0.4, "centre_eV": -1.28, "lower_mark_eV": -5.3, "upper_mark_eV": -0.2}, "O 2p": {"electrons_per_atom": 4.8, "centre_eV": -1.66, "lower_mark_eV": -5.0, "upper_mark_eV": -0.4}, "H 1s": {"electrons_per_atom": 0.3, "centre_eV": -5.36, "lower_mark_eV": -5.6, "upper_mark_eV": -5.1}}, "shares_within_0.3_eV_of_the_valence_band_top_percent": {"O 2p": 86, "Ac 5f": 6, "Ac 6d": 3, "the rest": 5}, "shares_within_0.3_eV_of_the_conduction_band_bottom_percent": {"H 1s": 8, "Ac 5f": 7, "O 2p": 4, "Ac 6d": 1, "the rest": 80}, "shares_of_the_highest_filled_state_percent": {"O 2p": 88, "Ac 5f": 5, "Ac 6d": 2, "the rest": 5}, "shares_of_the_lowest_empty_state_percent": {"H 1s": 8, "Ac 5f": 7, "O 2p": 2, "the rest": 83}}, "structure": {"cell": {"a": 4.465, "b": 4.096, "c": 6.643, "beta": 104.66}, "sites": [["Ac", "2a", 0.178, 0, 0.3028], ["O", "2a", 0.2538, 0.4987, 0.5252], ["O", "2a", 0.2783, 0.4809, 0.0477], ["H", "2a", 0.4543, 0.6075, 0.0309]], "relaxed_in": "r²SCAN", "starting_structure": "a guess, made by putting other elements into another crystal's structure, and relaxing or resizing it with learned potentials"}, "ground_state": {"method": "r²SCAN", "program": "our DFT code", "energy_above_hull_meV_per_atom": 0, "magnetic_order": "none"}, "notes_on_the_results": {"notes": ["The rest of the states lies in shells that aren't named, such as most elements' outer s, or in no orbital, as between the atoms. At the conduction-band bottom it is so large that the named shells are a poor description. Most metals' empty p shells aren't projected on, so their neighbours' counts and shares take in part of that weight."]}, "run_times": {"this_property": ["Our DFT code, r²SCAN single point with density of states (8 atoms, 144 k-points, 1,638-point k-mesh for the density of states): 35 s on 16 vCPUs (Intel Xeon)."]}}